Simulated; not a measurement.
{"formula": "KCa2IO6", "space_group": "Pmn2_1", "property": "Bader charges", "method": {"name": "r²SCAN, with Bader's analysis of the density", "program": "our DFT code", "known_error": "In our tests on over 100 crystals, our DFT code's and VASP's mean charges of an element differed by 0.01 e in the median, and by about 0.3 e at most, in perchlorates, where our DFT code's match a calculation with all the electrons."}, "notes": ["A Bader charge is not an oxidation state: in a salt it's usually smaller, and in an alloy it also counts how the atoms share the space.", "Our own script averages the atoms' charges, and gives any maximum of the density on a bond between two like atoms of a non-metal or metalloid to those atoms.", "The values leave out spin–orbit coupling.", "The remaining notes are on the crystal's structure and ground state.", "The gap in r²SCAN is typically 20 to 30% too narrow, by our tests."], "caution": "The crystal's structure or ground state is in some doubt; see the notes after the results.", "values": {"mean_charges_e": {"K": 0.85, "Ca": 1.62, "I": 3.65, "O": -1.29}, "mean_basin_volumes_Å3": {"K": 19.0, "Ca": 12.6, "I": 8.4, "O": 15.6}}, "structure": {"cell": {"a": 8.502, "b": 5.636, "c": 6.089}, "sites": [["K", "2a", 0, 0.2343, 0], ["Ca", "4b", 0.2166, 0.2545, 0.4929], ["I", "2a", 0, 0.7541, 0.4903], ["O", "2a", 0, 0.0404, 0.6435], ["O", "2a", 0, 0.4692, 0.3347], ["O", "4b", 0.1571, 0.6221, 0.6745], ["O", "4b", 0.1573, 0.8859, 0.306]], "relaxed_in": "r²SCAN", "starting_structure": "a guess, made by putting other elements into another crystal's structure, and relaxing or resizing it with learned potentials"}, "ground_state": {"method": "r²SCAN", "program": "our DFT code", "energy_above_hull_meV_per_atom": 0, "magnetic_order": "none"}, "notes_on_the_results": {"notes": ["The remaining notes are on the crystal's structure and ground state.", "Learned potentials relaxed some other structures of this formula and put them higher, and DFT didn't calculate them, so one may still be lower."]}, "run_times": {"this_property": ["Our DFT code, r²SCAN single point with Bader charges (20 atoms, 144 k-points): 1.7 min on 4 vCPUs (Intel Xeon)."]}}